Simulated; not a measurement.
{"material": "Ia-3 Y₂O₃(110) on Ia-3 Lu₂O₃(110)", "family": "junctions of semiconductors and insulators", "design": {"substrate": "Lu2O3", "film": "Y2O3", "fit": 1}, "method": "One abrupt interface between two stoichiometric slabs in vacuum, at 0 K, with the film strained to the substrate. Indices are on the axes of each space group's standard setting. Each crystal was relaxed beforehand in r²SCAN+rVV10 in VASP. The learned potential PET-MAD ranked its faces and endings, and with D3 chose the arrangement, and but for magnetic metals and some other magnets set the film's thinning and inner displacements and each slab's far face, which DFT holds as they are. r²SCAN+rVV10 in our DFT code (PAW, 480 eV, dipole correction) relaxed up to 6 Å on each side of the interface, and the same atoms of each slab alone, for up to three pairs of endings. The values are those of the pair with the highest work of separation less the cost of its two cuts, which is the potential's less what the bare slabs gain in DFT. Band edges are those of the unstrained bulk crystals in HSE06, plus any spin–orbit shift from r²SCAN in VASP, lined up by the atoms' potentials in each slab's middle, and followed to the interface along any field there.", "check_against_measurements": {"summary": "The valence offsets were compared with published measurements on 103 pairs, whatever face was measured, and the conduction offsets on 40, many of them derived from measured gaps. They were 0.91 and 0.93 eV off (root mean square). Half of the valence offsets were within 0.38 eV, but 19 missed by over 1 eV, and the worst by 3.9 eV. Sorted afterwards, those with a face that is said to be made neutral by a partly filled plane, or with a warning of a field, did no better than predicting no change, and those with a gap of over 6 eV were about 1.2 eV off. The work and the dipole are unchecked. About a fifth of the library was added after this comparison: most of its magnets, ordered alloys and semimetals, every crystal of over 24 atoms, and those with Pr, Nd or a noble gas.", "properties": {"valence offset": {"bar": "missed, with a mean error in a change of 0.92 eV, against a bar of 0.35 and 1.76 for predicting no change", "least_change_taken_as_resolved": "0.95 eV"}, "conduction offset": {"bar": "missed, with a mean error in a change of 0.70 eV, against a bar of 0.35 and 1.42 for predicting no change", "least_change_taken_as_resolved": "0.95 eV"}}}, "warnings": ["The 4f electrons of Lu are held in the core, as for a trivalent atom, by pslibrary's PAW files with an added f projector that was set by agreement with VASP.", "Only those faces of Lu₂O₃ that have small cells were tried, so it may have one of lower energy.", "Only those faces of Y₂O₃ that have small cells were tried, so it may have one of lower energy.", "Nothing tests how far the two crystals would react in time, or whether this interface could be grown. Other faces, endings or oxygen contents can give very different values."], "caution": "Some of these results are doubtful; see the notes after them.", "substrate": {"formula": "Lu2O3", "space_group": "Ia-3", "face": "(110)", "cells_in_the_ending": 1, "outer_planes_before_relaxing": "LuO₃, Lu₃O₂ at 0.4 Å, O at 0.6 Å, Lu₃O₃ at 2.0 Å", "on_the_relaxed_bare_face": "each element's outermost atom lies at a depth of 0.0 Å for O and 0.2 Å for Lu", "hse06_gap_eV": 5.72, "r2scan_rvv10_gap_without_spin_orbit_coupling_eV": 4.64, "spin_orbit_coupling_included": true, "bare_ionisation_energy_eV": 6.21, "bare_electron_affinity_eV": 0.5}, "film": {"formula": "Y2O3", "space_group": "Ia-3", "face": "(110)", "cells_in_the_ending": 1, "outer_planes_before_relaxing": "Y₃O₃, YO₃ at 0.4 Å, YO₃ at 1.9 Å, Y₃O₂ at 2.2 Å", "on_the_relaxed_bare_face": "each element's outermost atom lies at a depth of 0.0 Å for O and 0.0 Å for Y", "note": "The lattice lengths are the unstrained crystal's, and the bare levels the strained film's.", "hse06_gap_eV": 5.68, "r2scan_rvv10_gap_without_spin_orbit_coupling_eV": 4.61, "spin_orbit_coupling_included": true, "bare_ionisation_energy_eV": 5.86, "bare_electron_affinity_eV": 0.19}, "fit": "1 cell of Y₂O₃(110) on 1 of Lu₂O₃(110), with [1-1-1] along [1-1-1], in 74.1 Å² and 200 atoms; the film is strained by −3.3% and −3.3% in the plane and +3.1% along its normal", "values": {"valence_offset_eV": -0.33, "conduction_offset_eV": -0.37, "work_of_separation_J_per_m2": 3.35, "shortest_distance_across_A": 2.19, "interface_dipole_eV": -0.68, "alignment": "staggered (type II), with the lower conduction edge in Y₂O₃ and the higher valence edge in Lu₂O₃"}, "standard_errors": {"work_of_separation_J_per_m2": 0.01, "interface_dipole_eV": 0.2, "shortest_distance_across_A": 0.01}, "definitions": {"valence_offset_eV": "The film's valence edge less the substrate's.", "conduction_offset_eV": "The film's conduction edge less the substrate's.", "work_of_separation_J_per_m2": "The energy to part the interface into two relaxed slabs, with the film still strained.", "shortest_distance_across_A": "The shortest distance between an atom of the substrate and one of the film.", "interface_dipole_eV": "How far joining raises the film's levels against the substrate's, from where a common vacuum level puts them.", "standard_errors": "Rough allowances for tied endings, a field in a slab, charge in r²SCAN's bands or a semimetal's gap on the k-mesh. They aren't statistical, and leave out the method's own error."}, "search": ["the learned potential PET-MAD, with D3's dispersion, relaxed 128 placings of 4 pairs of endings, and has a work of separation of 3.31 J/m² for this one", "Lu₂O₃ ends, before relaxing and in one cell of its face, in LuO₃, Lu₃O₂ at 0.4 Å, O at 0.6 Å, Lu₃O₃ at 2.0 Å", "Y₂O₃ ends, before relaxing and in one cell of its face, in Y₃O₃, YO₃ at 0.4 Å, YO₃ at 1.9 Å, Y₃O₂ at 2.2 Å"], "other_endings": ["in the same DFT with Lu₂O₃ ending in Lu₃O₃, LuO₃ at 0.4 Å, LuO₃ at 1.8 Å, Lu₃O₂ at 2.2 Å and Y₂O₃ ending in YO₃, Y₃O₂ at 0.4 Å, O at 0.6 Å, Y₃O₃ at 2.1 Å, which ranks 0.02 J/m² behind: valence offset −0.32 eV, conduction offset −0.36 eV, dipole −0.27 eV and work of separation 3.33 J/m², with a bare ionisation energy of 6.00 eV for Lu₂O₃, a bare ionisation energy of 6.06 eV for Y₂O₃ and O–Lu nearest across (its joined cell's furthest atom, of O, moved 0.05 Å)", "in the same DFT with Lu₂O₃ ending in Lu₃O₃, LuO₃ at 0.4 Å, LuO₃ at 1.8 Å, Lu₃O₂ at 2.2 Å, which ranks 0.31 J/m² behind: valence offset −0.29 eV, conduction offset −0.33 eV, dipole −0.43 eV and work of separation 3.04 J/m², with a bare ionisation energy of 6.00 eV for Lu₂O₃ and O–Lu nearest across (its joined cell's furthest atom, of O, moved 0.32 Å)", "another pair of endings ties with the first, in this ranking or in the potential's alone, so its values could have come first"], "bonding": "shortest distance across 2.19 Å (O–Lu, the film's atom first); contacts within 1.17 times their covalent radii and 0.7 Å of both atoms' shortest: O–Lu 8.1 per nm² at 2.19–2.26 Å, Y–O 8.1 per nm² at 2.22–2.35 Å", "structure": {"cell_A": [[8.868, 0.0, 0.0], [-2.956, 8.36, 0.0], [0.0, 0.0, 50.4]], "symbols": "Lu O O O Lu Lu O O O Lu O Lu O O Lu Lu O O Lu O Lu O O O Lu Lu O O O Lu O Lu O O Lu Lu O O Lu O Lu O O O Lu Lu O O O Lu O Lu O O Lu Lu O O Lu O Lu O O O Lu Lu O O O Lu O Lu O O Lu Lu O O Lu O Lu O O O Lu Lu O O O Lu O Lu O O Lu Lu O O Lu O O Y O O Y Y O O Y O Y O O O Y Y O O O Y O Y O O Y Y O O Y O Y O O O Y Y O O O Y O Y O O Y Y O O Y O Y O O O Y Y O O O Y O Y O O Y Y O O Y O Y O O O Y Y O O O Y O Y O O Y Y O O Y O Y O O O Y Y O O O Y", "substrate_atoms": 100, "positions_from_the_learned_potential_A": [[1.67, 4.94, 7.26], [5.23, 7.74, 7.19], [4.97, 0.75, 7.19], [3.8, 4.96, 7.26], [4.21, 2.81, 7.45], [-1.71, 7.02, 7.47], [6.28, 3.16, 7.58], [1.95, 2.93, 7.53], [-0.44, 5.33, 7.35], [7.05, 1.13, 7.63], [-0.74, 8.27, 8.8], [4.24, 6.38, 8.77], [1.95, 6.17, 8.93], [-0.46, 2.19, 9.08], [-1.44, 4.14, 9.02], [1.44, 8.33, 9.1], [6.37, 6.11, 9.19], [3.9, 2.1, 9.44], [1.64, 1.95, 9.4], [6.57, 0.08, 9.46], [-1.29, 7.15, 10.76], [6.37, 3.15, 10.81], [3.95, 5.44, 10.78], [-0.45, 5.08, 10.9], [1.68, 5.51, 10.99], [7.56, 1.33, 10.97], [1.97, 3.37, 11.06], [0.81, 7.6, 11.14], [0.82, 0.75, 11.16], [4.25, 3.29, 11.21], [3.79, 8.36, 12.48], [7.19, 4.32, 12.56], [-2.25, 6.5, 12.57], [3.66, 1.77, 12.72], [4.43, 6.27, 12.8], [1.48, 2.09, 12.8], [-0.7, 2.41, 12.89], [2.25, 6.04, 13.04], [1.67, 8.22, 13.04], [5.08, 4.18, 13.12], [7.59, 0.91, 14.37], [2.12, 3.41, 14.45], [-0.83, 4.95, 14.45], [0.97, 0.82, 14.53], [-1.67, 7.04, 14.61], [4.24, 2.86, 14.61], [0.45, 7.46, 14.69], [4.94, 7.13, 14.77], [5.46, 1.05, 14.77], [1.28, 5.36, 14.85], [5.21, 4.09, 16.1], [1.28, 2.23, 16.18], [7.9, 2.05, 16.19], [2.51, 6.41, 16.34], [4.43, -0.0, 16.42], [-1.48, 4.18, 16.42], [3.4, 1.95, 16.51], [-1.98, 6.31, 16.66], [4.63, 6.13, 16.66], [0.7, 4.27, 16.74], [4.63, 3.0, 17.99], [0.45, 7.31, 18.07], [0.97, 1.23, 18.08], [5.46, 0.9, 18.15], [7.59, 1.32, 18.23], [1.67, 5.5, 18.23], [4.94, 7.54, 18.31], [6.74, 3.41, 18.39], [3.79, 4.95, 18.4], [-1.67, 7.45, 18.47], [0.82, 4.18, 19.73], [4.25, 0.14, 19.82], [3.67, 2.34, 19.83], [6.62, 5.95, 19.97], [1.47, 2.08, 20.08], [4.44, 6.27, 20.07], [2.25, 6.59, 20.15], [8.15, 1.84, 20.3], [-1.3, 4.03, 20.31], [-0.83, 8.36, 20.39], [1.67, 5.09, 21.64], [5.08, 7.58, 21.73], [5.08, 0.76, 21.74], [3.93, 4.99, 21.8], [4.23, 2.85, 21.9], [-1.67, 7.04, 21.9], [6.36, 3.28, 21.98], [1.97, 2.95, 22.06], [-0.45, 5.23, 22.05], [7.2, 1.18, 22.15], [-0.72, 8.3, 23.39], [4.24, 6.39, 23.48], [1.98, 6.22, 23.47], [-0.44, 2.22, 23.64], [-1.47, 4.17, 23.74], [4.43, 0.0, 23.72], [6.36, 6.11, 23.79], [3.94, 2.15, 23.96], [1.67, 1.98, 23.99], [6.61, 0.06, 24.05], [5.12, 4.23, 43.21], [1.67, 8.14, 43.07], [2.16, 6.02, 43.16], [-0.57, 2.57, 43.04], [4.44, 6.24, 42.87], [1.44, 2.03, 42.81], [3.56, 1.66, 43.02], [-2.23, 6.56, 42.66], [7.18, 4.35, 42.65], [6.64, 0.0, 42.6], [4.27, 3.19, 41.47], [0.83, 0.82, 41.17], [0.85, 7.65, 41.15], [2.0, 3.31, 41.19], [1.68, 5.49, 41.05], [7.54, 1.3, 41.11], [-0.47, 5.08, 40.88], [3.96, 5.42, 40.9], [6.39, 3.16, 40.91], [-1.33, 7.16, 40.76], [6.65, 0.06, 39.44], [1.68, 2.01, 39.35], [3.97, 2.21, 39.36], [6.37, 6.15, 39.16], [7.37, 4.17, 39.1], [4.44, 0.0, 39.09], [-0.48, 2.21, 39.05], [1.95, 6.15, 38.87], [4.23, 6.34, 38.85], [-0.73, 8.32, 38.77], [7.22, 1.17, 37.45], [-0.49, 5.21, 37.34], [1.93, 2.92, 37.32], [6.37, 3.27, 37.29], [4.22, 2.83, 37.18], [-1.65, 7.08, 37.18], [3.91, 5.01, 37.07], [5.06, 0.7, 37.04], [5.07, 7.55, 37.02], [1.64, 5.11, 36.91], [-0.8, 8.35, 35.57], [-1.34, 4.03, 35.52], [8.11, 1.8, 35.48], [2.24, 6.56, 35.32], [1.48, 2.09, 35.25], [4.43, 6.27, 35.25], [6.62, 5.98, 35.18], [3.71, 2.38, 35.01], [4.3, 0.15, 34.98], [0.79, 4.19, 34.93], [-1.65, 7.43, 33.59], [3.79, 5.0, 33.48], [6.76, 3.48, 33.46], [4.95, 7.54, 33.44], [7.6, 1.35, 33.32], [1.64, 5.47, 33.32], [5.45, 0.91, 33.21], [1.02, 1.26, 33.18], [0.49, 7.33, 33.16], [4.6, 3.02, 33.05], [0.73, 4.24, 31.71], [4.62, 6.19, 31.66], [-1.95, 6.38, 31.63], [3.43, 1.97, 31.46], [4.43, 0.0, 31.39], [7.39, 4.18, 31.39], [2.48, 6.39, 31.33], [7.86, 1.98, 31.16], [1.29, 2.17, 31.12], [5.18, 4.13, 31.07], [1.31, 5.35, 29.74], [5.42, 1.03, 29.62], [4.89, 7.1, 29.6], [0.46, 7.45, 29.57], [-1.69, 7.02, 29.47], [4.27, 2.9, 29.46], [0.96, 0.83, 29.34], [-0.85, 4.89, 29.32], [2.12, 3.37, 29.3], [7.56, 0.93, 29.2], [5.12, 4.17, 27.85], [1.61, 8.21, 27.8], [2.19, 5.97, 27.76], [-0.72, 2.38, 27.6], [4.43, 6.27, 27.54], [1.48, 2.09, 27.53], [3.67, 1.8, 27.46], [-2.2, 6.56, 27.3], [7.25, 4.34, 27.27], [6.7, 0.01, 27.22], [4.26, 3.25, 25.87], [0.84, 0.81, 25.76], [0.86, 7.66, 25.74], [1.99, 3.34, 25.69], [1.69, 5.52, 25.6], [7.56, 1.3, 25.62], [-0.46, 5.08, 25.49], [3.98, 5.45, 25.45], [6.4, 3.17, 25.43], [-1.3, 7.19, 25.34]], "relaxed_positions_A": [[1.67, 4.94, 7.26], [5.23, 7.74, 7.19], [4.97, 0.75, 7.19], [3.8, 4.96, 7.26], [4.21, 2.81, 7.45], [-1.71, 7.02, 7.47], [6.28, 3.16, 7.58], [1.95, 2.93, 7.53], [-0.44, 5.33, 7.35], [7.05, 1.13, 7.63], [-0.74, 8.27, 8.8], [4.24, 6.38, 8.77], [1.95, 6.17, 8.93], [-0.46, 2.19, 9.08], [-1.44, 4.14, 9.02], [1.44, 8.33, 9.1], [6.37, 6.11, 9.19], [3.9, 2.1, 9.44], [1.64, 1.95, 9.4], [6.57, 0.08, 9.46], [-1.29, 7.15, 10.76], [6.37, 3.15, 10.81], [3.95, 5.44, 10.78], [-0.45, 5.08, 10.9], [1.68, 5.51, 10.99], [7.56, 1.33, 10.97], [1.97, 3.37, 11.06], [0.81, 7.6, 11.14], [0.82, 0.75, 11.16], [4.25, 3.29, 11.21], [3.79, 8.36, 12.48], [7.19, 4.32, 12.56], [-2.25, 6.5, 12.57], [3.66, 1.77, 12.72], [4.43, 6.27, 12.8], [1.48, 2.09, 12.8], [-0.7, 2.41, 12.89], [2.25, 6.04, 13.04], [1.67, 8.22, 13.04], [5.08, 4.18, 13.12], [7.59, 0.91, 14.37], [2.12, 3.41, 14.45], [-0.83, 4.95, 14.45], [0.97, 0.82, 14.53], [-1.67, 7.04, 14.61], [4.24, 2.86, 14.61], [0.45, 7.46, 14.69], [4.94, 7.13, 14.77], [5.46, 1.05, 14.77], [1.28, 5.36, 14.85], [5.21, 4.09, 16.1], [1.28, 2.23, 16.18], [7.9, 2.05, 16.19], [2.51, 6.41, 16.34], [4.43, 0.0, 16.42], [-1.48, 4.18, 16.42], [3.4, 1.95, 16.51], [-1.98, 6.31, 16.66], [4.63, 6.13, 16.66], [0.7, 4.27, 16.74], [4.63, 3.0, 17.99], [0.45, 7.31, 18.07], [0.97, 1.23, 18.08], [5.46, 0.9, 18.15], [7.59, 1.32, 18.23], [1.67, 5.5, 18.23], [4.94, 7.54, 18.31], [6.74, 3.41, 18.39], [3.79, 4.95, 18.4], [-1.67, 7.45, 18.47], [0.83, 4.17, 19.72], [4.23, 0.14, 19.8], [3.65, 2.32, 19.8], [6.61, 5.95, 19.96], [1.48, 2.08, 20.05], [4.43, 6.27, 20.04], [2.25, 6.59, 20.12], [8.16, 1.86, 20.28], [-1.28, 4.04, 20.29], [-0.84, 8.36, 20.36], [1.68, 5.08, 21.6], [5.07, 7.59, 21.69], [5.08, 0.77, 21.69], [3.92, 4.99, 21.76], [4.23, 2.85, 21.85], [-1.68, 7.03, 21.85], [6.36, 3.27, 21.94], [1.99, 2.95, 22.01], [-0.45, 5.22, 22.02], [7.19, 1.18, 22.1], [-0.71, 8.29, 23.33], [4.23, 6.4, 23.41], [1.99, 6.24, 23.4], [-0.44, 2.23, 23.57], [-1.47, 4.17, 23.67], [4.43, 0.0, 23.65], [6.35, 6.1, 23.71], [3.93, 2.13, 23.89], [1.67, 1.96, 23.93], [6.6, 0.07, 23.98], [5.12, 4.23, 43.14], [1.67, 8.14, 43.0], [2.16, 6.02, 43.08], [-0.57, 2.57, 42.96], [4.45, 6.24, 42.8], [1.44, 2.03, 42.73], [3.56, 1.66, 42.94], [-2.23, 6.56, 42.58], [7.19, 4.36, 42.58], [6.64, 0.0, 42.53], [4.27, 3.2, 41.4], [0.83, 0.82, 41.1], [0.86, 7.66, 41.07], [2.01, 3.31, 41.11], [1.68, 5.49, 40.98], [7.54, 1.31, 41.04], [-0.46, 5.09, 40.8], [3.97, 5.42, 40.83], [6.39, 3.17, 40.84], [-1.33, 7.17, 40.69], [6.65, 0.07, 39.37], [1.68, 2.01, 39.27], [3.97, 2.21, 39.29], [6.38, 6.15, 39.09], [7.38, 4.17, 39.03], [4.44, 0.01, 39.02], [-0.47, 2.21, 38.97], [1.95, 6.15, 38.8], [4.24, 6.35, 38.77], [-0.73, 8.32, 38.7], [7.23, 1.17, 37.38], [-0.49, 5.21, 37.26], [1.93, 2.92, 37.25], [6.37, 3.27, 37.22], [4.22, 2.84, 37.11], [-1.65, 7.08, 37.1], [3.92, 5.01, 36.99], [5.06, 0.71, 36.96], [5.08, 7.55, 36.95], [1.65, 5.11, 36.83], [-0.79, 8.36, 35.5], [-1.34, 4.03, 35.45], [8.11, 1.81, 35.41], [2.24, 6.56, 35.25], [1.48, 2.09, 35.18], [4.43, 6.27, 35.18], [6.63, 5.98, 35.11], [3.71, 2.38, 34.94], [4.3, 0.16, 34.91], [0.8, 4.19, 34.85], [-1.65, 7.43, 33.52], [3.79, 5.0, 33.4], [6.76, 3.48, 33.39], [4.95, 7.54, 33.36], [7.61, 1.35, 33.25], [1.65, 5.47, 33.25], [5.46, 0.91, 33.13], [1.02, 1.27, 33.1], [0.49, 7.34, 33.09], [4.6, 3.02, 32.97], [0.73, 4.24, 31.64], [4.63, 6.2, 31.59], [-1.95, 6.38, 31.55], [3.43, 1.98, 31.38], [4.44, 0.0, 31.32], [7.39, 4.18, 31.32], [2.48, 6.39, 31.25], [7.87, 1.98, 31.08], [1.29, 2.17, 31.05], [5.18, 4.13, 31.0], [1.31, 5.35, 29.66], [5.42, 1.03, 29.55], [4.89, 7.1, 29.53], [0.46, 7.45, 29.5], [-1.69, 7.02, 29.39], [4.27, 2.9, 29.39], [0.96, 0.83, 29.27], [-0.85, 4.89, 29.25], [2.12, 3.37, 29.23], [7.56, 0.93, 29.12], [5.12, 4.18, 27.78], [1.62, 8.21, 27.73], [2.19, 5.98, 27.68], [-0.72, 2.39, 27.53], [4.43, 6.27, 27.46], [1.48, 2.1, 27.46], [3.68, 1.81, 27.39], [-2.2, 6.56, 27.24], [7.25, 4.34, 27.19], [6.71, 0.01, 27.15], [4.26, 3.26, 25.79], [0.85, 0.82, 25.68], [0.87, 7.66, 25.66], [1.99, 3.34, 25.6], [1.69, 5.53, 25.52], [7.56, 1.3, 25.55], [-0.46, 5.08, 25.41], [3.98, 5.46, 25.38], [6.4, 3.17, 25.36], [-1.3, 7.19, 25.27]], "largest_force_eV_per_A": 0.073}, "notes_on_the_results": {"known_limit": "Where our DFT code holds a lanthanide's 4f shell in the core, it uses pslibrary's PAW files with an added f projector. That projector was set by agreement with VASP, so a repeat in VASP isn't wholly independent. ", "warnings": ["In the slab of Y₂O₃, the elements' potentials have shifted from the bulk's by amounts that differ by 0.29 eV, and their mean places its edges."]}, "run_times": ["structure search with the learned potential PET-MAD and D3 (200 atoms): 610 s on 16 vCPUs (Intel Xeon).", "r²SCAN+rVV10 potentials and edges of a bulk crystal in our DFT code (40 atoms): 13 s on 16 vCPUs (AMD EPYC).", "HSE06 band edges of a bulk crystal in our DFT code (40 atoms): 102 s on 60 vCPUs (AMD EPYC).", "r²SCAN+rVV10 potentials and edges of a bulk crystal in our DFT code (40 atoms): 9 s on 16 vCPUs (AMD EPYC).", "HSE06 band edges of a bulk crystal in our DFT code (40 atoms): 12 s on 60 vCPUs (AMD EPYC).", "r²SCAN+rVV10 relaxation of a slab in our DFT code, 6 runs (100 to 200 atoms): 243 to 4,516 s each on 16 vCPUs (AMD EPYC, Intel Xeon).", "r²SCAN+rVV10 single point of a slab in our DFT code, 3 runs (200 atoms): 405 to 856 s each on 60 vCPUs (AMD EPYC, Intel Xeon).", "r²SCAN+rVV10 single point of a slab in our DFT code, 2 runs (100 atoms): 283 to 346 s each on 16 vCPUs (AMD EPYC).", "r²SCAN+rVV10 relaxation of a slab in our DFT code, 2 runs (100 atoms): 75 to 233 s each on 16 vCPUs (AMD EPYC, Intel Xeon).", "r²SCAN+rVV10 single point of a slab in our DFT code, 2 runs (100 atoms): 114 to 134 s each on 16 vCPUs (AMD EPYC)."]}